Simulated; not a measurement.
{"material": "F-43m SiC(110) on Pca2₁ ZrO₂(110)", "family": "junctions of semiconductors and insulators", "design": {"substrate": "ZrO2 Pca2_1", "film": "SiC", "fit": 1}, "method": "One abrupt interface between two stoichiometric slabs in vacuum, at 0 K, with the film strained to the substrate. Indices are on the axes of each space group's standard setting. Each crystal was relaxed beforehand in r²SCAN+rVV10 in VASP. The learned potential PET-MAD ranked its faces and endings, and with D3 chose the arrangement, and but for magnetic metals and some other magnets set the film's thinning and inner displacements and each slab's far face, which DFT holds as they are. r²SCAN+rVV10 in our DFT code (PAW, 480 eV, dipole correction) relaxed up to 6 Å on each side of the interface, and the same atoms of each slab alone, for up to three pairs of endings. The values are those of the pair with the highest work of separation less the cost of its two cuts, which is the potential's less what the bare slabs gain in DFT. Band edges are those of the unstrained bulk crystals in HSE06, plus any spin–orbit shift from r²SCAN in VASP, lined up by the atoms' potentials in each slab's middle, and followed to the interface along any field there.", "check_against_measurements": {"summary": "The valence offsets were compared with published measurements on 103 pairs, whatever face was measured, and the conduction offsets on 40, many of them derived from measured gaps. They were 0.91 and 0.93 eV off (root mean square). Half of the valence offsets were within 0.38 eV, but 19 missed by over 1 eV, and the worst by 3.9 eV. Sorted afterwards, those with a face that is said to be made neutral by a partly filled plane, or with a warning of a field, did no better than predicting no change, and those with a gap of over 6 eV were about 1.2 eV off. The work and the dipole are unchecked. About a fifth of the library was added after this comparison: most of its magnets, ordered alloys and semimetals, every crystal of over 24 atoms, and those with Pr, Nd or a noble gas.", "properties": {"valence offset": {"bar": "missed, with a mean error in a change of 0.92 eV, against a bar of 0.35 and 1.76 for predicting no change", "least_change_taken_as_resolved": "0.95 eV"}, "conduction offset": {"bar": "missed, with a mean error in a change of 0.70 eV, against a bar of 0.35 and 1.42 for predicting no change", "least_change_taken_as_resolved": "0.95 eV"}}}, "known_limit": "Our DFT code often warns that a k-mesh, which is shifted off Γ, lacks the crystal's symmetry. For 107 bulk crystals with that warning, the HSE06 gaps were within 0.1 eV of VASP's. Its effect on the slabs is untested.", "warnings": ["Nothing tests how far the two crystals would react in time, or whether this interface could be grown. Other faces, endings or oxygen contents can give very different values."], "substrate": {"formula": "ZrO2", "space_group": "Pca2_1", "lattice_lengths_A": [5.272, 5.064, 5.085], "face": "(110)", "cells_in_the_ending": 1, "outer_planes_before_relaxing": "ZrO₃, Zr at 0.4 Å, O at 0.9 Å, O at 1.3 Å", "on_the_relaxed_bare_face": "each element's outermost atom lies at a depth of 0.0 Å for O and 0.4 Å for Zr", "hse06_gap_eV": 5.5, "r2scan_rvv10_gap_without_spin_orbit_coupling_eV": 4.39, "spin_orbit_coupling_included": true, "bare_ionisation_energy_eV": 6.95, "bare_electron_affinity_eV": 1.45}, "film": {"formula": "SiC", "space_group": "F-43m", "lattice_lengths_A": [4.35, 4.35, 4.35], "face": "(110)", "cells_in_the_ending": 1, "outer_planes_before_relaxing": "SiC, SiC at 1.5 Å", "on_the_relaxed_bare_face": "each element's outermost atom lies at a depth of 0.0 Å for C and 0.3 Å for Si", "note": "The lattice lengths are the unstrained crystal's, and the bare levels the strained film's.", "hse06_gap_eV": 2.22, "r2scan_rvv10_gap_without_spin_orbit_coupling_eV": 1.68, "spin_orbit_coupling_included": false, "bare_ionisation_energy_eV": 6.45, "bare_electron_affinity_eV": 4.22}, "fit": "3 cells of SiC(110) on 1 of ZrO₂(110), with [1-1-2] along [001], in 37.2 Å² and 132 atoms; the film is strained by −3.0% and −4.5% in the plane and +1.5% along its normal", "values": {"valence_offset_eV": 2.45, "conduction_offset_eV": -0.83, "work_of_separation_J_per_m2": 2.59, "shortest_distance_across_A": 1.67, "interface_dipole_eV": 1.95, "alignment": "straddling (type I), with the lower conduction edge in SiC and the higher valence edge in SiC"}, "standard_errors": {}, "definitions": {"valence_offset_eV": "The film's valence edge less the substrate's.", "conduction_offset_eV": "The film's conduction edge less the substrate's.", "work_of_separation_J_per_m2": "The energy to part the interface into two relaxed slabs, with the film still strained.", "shortest_distance_across_A": "The shortest distance between an atom of the substrate and one of the film.", "interface_dipole_eV": "How far joining raises the film's levels against the substrate's, from where a common vacuum level puts them."}, "search": ["the learned potential PET-MAD, with D3's dispersion, relaxed 64 placings of 2 pairs of endings, and has a work of separation of 2.79 J/m² for this one", "ZrO₂ ends, before relaxing and in one cell of its face, in ZrO₃, Zr at 0.4 Å, O at 0.9 Å, O at 1.3 Å", "SiC ends, before relaxing and in one cell of its face, in SiC, SiC at 1.5 Å"], "other_endings": ["in the same DFT with ZrO₂ ending in O, Zr₂O at 0.6 Å, O₂ at 0.9 Å, ZrO₃ at 2.4 Å, which ranks 0.42 J/m² behind: valence offset +2.75 eV, conduction offset −0.53 eV, dipole +2.14 eV and work of separation 2.32 J/m², with a bare ionisation energy of 7.05 eV for ZrO₂ and Si–O nearest across (its joined cell's furthest atom, of O, moved 0.85 Å)"], "bonding": "shortest distance across 1.67 Å (Si–O, the film's atom first); contacts within 1.17 times their covalent radii and 0.7 Å of both atoms' shortest: Si–O 5.4 per nm² at 1.67–1.73 Å, C–Zr 5.4 per nm² at 2.29–2.45 Å, Si–Zr 2.7 per nm² at 2.86 Å", "structure": {"cell_A": [[5.085, 0.0, 0.0], [0.0, 7.31, 0.0], [0.0, 0.0, 50.4]], "symbols": "O O O Zr Zr O O Zr Zr O O O O O O Zr Zr O O Zr Zr O O O O O O Zr Zr O O Zr Zr O O O O O O Zr Zr O O Zr Zr O O O O O O Zr Zr O O Zr Zr O O O Si C Si C Si C Si C Si C Si C Si C Si C Si C Si C Si C Si C Si C Si C Si C Si C Si C Si C Si C Si C Si C Si C Si C Si C Si C Si C Si C Si C Si C Si C Si C Si C Si C Si C Si C Si C", "substrate_atoms": 60, "positions_from_the_learned_potential_A": [[1.22, 3.36, 7.28], [3.44, 0.46, 7.31], [3.85, 3.26, 7.49], [0.04, 4.95, 7.73], [5.02, 1.58, 7.76], [0.86, 6.87, 7.82], [3.31, 5.37, 8.64], [2.55, 3.38, 9.06], [2.57, 7.21, 9.08], [1.28, 1.69, 9.39], [0.77, 4.56, 9.5], [3.85, 1.62, 9.51], [1.26, 6.86, 10.88], [3.26, 3.97, 10.93], [3.81, 6.76, 11.04], [0.03, 1.26, 11.19], [5.07, 5.09, 11.34], [0.71, 3.1, 11.79], [3.25, 1.59, 12.25], [2.55, 6.93, 12.76], [2.55, 3.4, 12.88], [1.27, 5.25, 13.01], [0.71, 0.7, 13.1], [3.81, 5.11, 13.14], [1.27, 3.08, 14.55], [3.25, 0.18, 14.59], [3.81, 2.94, 14.68], [0.01, 4.8, 14.81], [0.01, 1.26, 14.93], [0.71, 6.6, 15.45], [3.25, 5.1, 15.9], [2.55, 3.13, 16.41], [2.55, 6.9, 16.54], [1.27, 1.45, 16.66], [0.71, 4.2, 16.76], [3.81, 1.31, 16.79], [1.27, 6.58, 18.21], [3.25, 3.69, 18.24], [3.81, 6.45, 18.33], [0.01, 0.99, 18.46], [0.01, 4.77, 18.59], [0.71, 2.8, 19.1], [3.31, 1.28, 19.63], [2.57, 6.61, 20.04], [2.5, 3.08, 20.19], [1.23, 5.03, 20.28], [0.83, 0.47, 20.44], [3.78, 4.76, 20.44], [1.22, 3.03, 21.86], [3.49, 6.97, 21.89], [3.79, 2.6, 22.03], [4.98, 4.54, 22.11], [0.02, 0.99, 22.19], [0.79, 6.16, 22.88], [3.25, 4.74, 23.35], [2.54, 2.84, 23.78], [2.58, 6.65, 23.74], [1.67, 1.09, 23.24], [0.66, 3.44, 24.35], [3.99, 0.88, 24.33], [4.09, 6.15, 42.86], [2.53, 5.42, 43.12], [1.72, 6.01, 41.57], [0.01, 5.41, 41.52], [4.26, 6.02, 39.94], [2.53, 5.42, 39.97], [1.72, 6.02, 38.41], [5.08, 5.42, 38.4], [4.26, 6.02, 36.84], [2.54, 5.42, 36.84], [1.72, 6.02, 35.28], [5.08, 5.42, 35.28], [4.26, 6.02, 33.72], [2.54, 5.42, 33.72], [1.72, 6.02, 32.16], [5.08, 5.42, 32.16], [4.26, 6.02, 30.61], [2.54, 5.41, 30.63], [1.69, 6.02, 29.11], [5.06, 5.42, 29.06], [4.21, 6.03, 27.5], [2.51, 5.38, 27.58], [1.44, 6.12, 26.33], [4.95, 5.48, 25.95], [0.7, 1.27, 42.86], [4.23, 0.55, 43.12], [3.42, 1.14, 41.57], [1.7, 0.53, 41.52], [0.87, 1.15, 39.94], [4.23, 0.55, 39.97], [3.41, 1.14, 38.41], [1.69, 0.54, 38.4], [0.87, 1.14, 36.84], [4.23, 0.54, 36.84], [3.41, 1.14, 35.28], [1.69, 0.54, 35.28], [0.87, 1.14, 33.72], [4.23, 0.54, 33.72], [3.41, 1.14, 32.16], [1.69, 0.54, 32.16], [0.88, 1.15, 30.59], [4.24, 0.55, 30.61], [3.43, 1.15, 29.04], [1.71, 0.55, 29.04], [0.92, 1.16, 27.43], [4.29, 0.55, 27.49], [3.49, 1.17, 25.94], [1.83, 0.46, 25.94], [2.39, 3.71, 42.86], [0.84, 2.98, 43.12], [0.03, 3.58, 41.57], [3.4, 2.97, 41.52], [2.56, 3.58, 39.94], [0.84, 2.98, 39.97], [0.02, 3.58, 38.41], [3.39, 2.98, 38.4], [2.57, 3.58, 36.84], [0.84, 2.98, 36.84], [0.02, 3.58, 35.28], [3.39, 2.98, 35.28], [2.57, 3.58, 33.72], [0.84, 2.98, 33.72], [0.02, 3.58, 32.16], [3.39, 2.98, 32.16], [2.57, 3.58, 30.59], [0.84, 2.99, 30.59], [0.02, 3.58, 29.0], [3.38, 2.98, 29.03], [2.56, 3.55, 27.44], [0.83, 2.99, 27.4], [5.03, 3.7, 25.83], [3.37, 2.98, 25.9]], "relaxed_positions_A": [[1.22, 3.36, 7.28], [3.44, 0.46, 7.31], [3.85, 3.26, 7.49], [0.04, 4.95, 7.73], [5.02, 1.58, 7.76], [0.86, 6.87, 7.82], [3.31, 5.37, 8.64], [2.55, 3.38, 9.06], [2.57, 7.21, 9.08], [1.28, 1.69, 9.39], [0.77, 4.56, 9.5], [3.85, 1.62, 9.51], [1.26, 6.86, 10.88], [3.26, 3.97, 10.93], [3.81, 6.76, 11.04], [0.03, 1.26, 11.19], [5.07, 5.09, 11.34], [0.71, 3.1, 11.79], [3.25, 1.59, 12.25], [2.55, 6.93, 12.76], [2.55, 3.4, 12.88], [1.27, 5.25, 13.01], [0.71, 0.7, 13.1], [3.81, 5.11, 13.14], [1.27, 3.08, 14.55], [3.25, 0.18, 14.59], [3.81, 2.94, 14.68], [0.01, 4.8, 14.81], [0.01, 1.26, 14.93], [0.71, 6.6, 15.45], [3.25, 5.1, 15.9], [2.55, 3.13, 16.41], [2.55, 6.9, 16.54], [1.27, 1.45, 16.66], [0.71, 4.2, 16.76], [3.81, 1.31, 16.79], [1.27, 6.58, 18.21], [3.25, 3.69, 18.24], [3.81, 6.45, 18.33], [0.01, 0.99, 18.46], [0.01, 4.77, 18.59], [0.71, 2.8, 19.1], [3.31, 1.29, 19.62], [2.56, 6.62, 20.06], [2.49, 3.08, 20.22], [1.23, 5.03, 20.27], [0.82, 0.48, 20.44], [3.78, 4.75, 20.44], [1.22, 3.06, 21.86], [3.51, 6.94, 21.89], [3.79, 2.61, 22.04], [4.96, 4.56, 22.12], [0.02, 1.0, 22.22], [0.79, 6.17, 22.87], [3.26, 4.74, 23.41], [2.58, 2.83, 23.83], [2.55, 6.66, 23.77], [1.74, 1.1, 23.16], [0.7, 3.35, 24.39], [4.05, 0.85, 24.31], [4.21, 6.05, 42.92], [2.65, 5.32, 43.18], [1.84, 5.92, 41.63], [0.13, 5.31, 41.58], [4.38, 5.92, 40.0], [2.65, 5.32, 40.03], [1.84, 5.92, 38.46], [5.2, 5.32, 38.46], [4.38, 5.92, 36.9], [2.66, 5.32, 36.9], [1.84, 5.92, 35.34], [5.2, 5.32, 35.34], [4.38, 5.92, 33.78], [2.66, 5.32, 33.78], [1.84, 5.92, 32.22], [5.2, 5.32, 32.22], [4.38, 5.92, 30.67], [2.66, 5.32, 30.68], [1.82, 5.92, 29.17], [5.18, 5.32, 29.11], [4.35, 5.95, 27.55], [2.65, 5.28, 27.63], [1.6, 6.0, 26.38], [5.1, 5.38, 25.99], [0.82, 1.18, 42.92], [4.35, 0.45, 43.18], [3.53, 1.05, 41.63], [1.82, 0.44, 41.58], [0.99, 1.05, 40.0], [4.35, 0.45, 40.03], [3.53, 1.05, 38.46], [1.81, 0.45, 38.46], [0.99, 1.05, 36.9], [4.35, 0.45, 36.9], [3.53, 1.05, 35.34], [1.81, 0.45, 35.34], [0.99, 1.05, 33.78], [4.35, 0.45, 33.78], [3.53, 1.05, 32.22], [1.81, 0.45, 32.22], [1.0, 1.05, 30.65], [4.36, 0.45, 30.65], [3.55, 1.06, 29.08], [1.83, 0.45, 29.08], [1.03, 1.05, 27.47], [4.4, 0.46, 27.51], [3.59, 1.09, 25.96], [1.93, 0.36, 25.91], [2.51, 3.61, 42.92], [0.96, 2.89, 43.18], [0.14, 3.48, 41.63], [3.52, 2.87, 41.58], [2.68, 3.49, 40.0], [0.96, 2.89, 40.03], [0.14, 3.48, 38.46], [3.51, 2.88, 38.46], [2.68, 3.49, 36.9], [0.96, 2.89, 36.9], [0.14, 3.49, 35.34], [3.5, 2.89, 35.34], [2.68, 3.49, 33.78], [0.96, 2.89, 33.78], [0.14, 3.49, 32.22], [3.5, 2.89, 32.22], [2.68, 3.48, 30.65], [0.96, 2.89, 30.64], [0.14, 3.48, 29.06], [3.5, 2.88, 29.08], [2.67, 3.46, 27.5], [0.94, 2.89, 27.44], [5.13, 3.6, 25.9], [3.46, 2.89, 25.94]], "largest_force_eV_per_A": 0.042}, "run_times": ["structure search with the learned potential PET-MAD and D3 (132 atoms): 268 s on 16 vCPUs (Intel Xeon).", "r²SCAN+rVV10 potentials and edges of a bulk crystal in our DFT code, 2 runs (2 to 12 atoms): 6 to 8 s each on 16 vCPUs (Intel Xeon).", "HSE06 band edges of a bulk crystal in our DFT code, 2 runs (2 to 12 atoms): 8 s each on 16 vCPUs (AMD EPYC, Intel Xeon).", "r²SCAN+rVV10 relaxation of a slab in our DFT code, 5 runs (60 to 132 atoms): 31 to 335 s each on 16 vCPUs (AMD EPYC).", "r²SCAN+rVV10 single point of a slab in our DFT code, 5 runs (60 to 132 atoms): 16 to 124 s each on 16 vCPUs (AMD EPYC, Intel Xeon)."]}